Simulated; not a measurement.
{"material": "P-62m CaP(10-10) on C2/c LaNbO₄(010)", "family": "junctions of semiconductors and insulators", "design": {"substrate": "LaNbO4", "film": "CaP", "fit": 1}, "method": "One abrupt interface between two stoichiometric slabs in vacuum, at 0 K, with the film strained to the substrate. Indices are on the axes of each space group's standard setting. Each crystal was relaxed beforehand in r²SCAN+rVV10 in VASP. The learned potential PET-MAD ranked its faces and endings, and with D3 chose the arrangement, and but for magnetic metals and some other magnets set the film's thinning and inner displacements and each slab's far face, which DFT holds as they are. r²SCAN+rVV10 in our DFT code (PAW, 480 eV, dipole correction) relaxed up to 6 Å on each side of the interface, and the same atoms of each slab alone, for up to three pairs of endings. The values are those of the pair with the highest work of separation less the cost of its two cuts, which is the potential's less what the bare slabs gain in DFT. Band edges are those of the unstrained bulk crystals in HSE06, plus any spin–orbit shift from r²SCAN in VASP, lined up by the atoms' potentials in each slab's middle, and followed to the interface along any field there.", "check_against_measurements": {"summary": "The valence offsets were compared with published measurements on 103 pairs, whatever face was measured, and the conduction offsets on 40, many of them derived from measured gaps. They were 0.91 and 0.93 eV off (root mean square). Half of the valence offsets were within 0.38 eV, but 19 missed by over 1 eV, and the worst by 3.9 eV. Sorted afterwards, those with a face that is said to be made neutral by a partly filled plane, or with a warning of a field, did no better than predicting no change, and those with a gap of over 6 eV were about 1.2 eV off. The work and the dipole are unchecked. About a fifth of the library was added after this comparison: most of its magnets, ordered alloys and semimetals, every crystal of over 24 atoms, and those with Pr, Nd or a noble gas.", "properties": {"valence offset": {"bar": "missed, with a mean error in a change of 0.92 eV, against a bar of 0.35 and 1.76 for predicting no change", "least_change_taken_as_resolved": "0.95 eV"}, "conduction offset": {"bar": "missed, with a mean error in a change of 0.70 eV, against a bar of 0.35 and 1.42 for predicting no change", "least_change_taken_as_resolved": "0.95 eV"}}}, "known_limit": "Our DFT code often warns that a k-mesh, which is shifted off Γ, lacks the crystal's symmetry. For 107 bulk crystals with that warning, the HSE06 gaps were within 0.1 eV of VASP's. Its effect on the slabs is untested.", "warnings": ["Nothing tests how far the two crystals would react in time, or whether this interface could be grown. Other faces, endings or oxygen contents can give very different values."], "caution": "Some of these results are doubtful; see the notes after them.", "substrate": {"formula": "LaNbO4", "space_group": "C2/c", "lattice_lengths_A": [7.321, 11.467, 5.193], "face": "(010)", "cells_in_the_ending": 1, "outer_planes_before_relaxing": "O₂, La at 0.9 Å, Nb at 1.2 Å, O₂ at 2.0 Å", "on_the_relaxed_bare_face": "each element's outermost atom lies at a depth of 0.0 Å for O, 0.9 Å for La and 1.1 Å for Nb", "hse06_gap_eV": 5.26, "r2scan_rvv10_gap_without_spin_orbit_coupling_eV": 4.21, "spin_orbit_coupling_included": true, "bare_ionisation_energy_eV": 7.89, "bare_electron_affinity_eV": 2.62}, "film": {"formula": "CaP", "space_group": "P-62m", "lattice_lengths_A": [7.626, 7.626, 5.704], "face": "(10-10)", "cells_in_the_ending": 1, "outer_planes_before_relaxing": "CaP₂, Ca at 0.3 Å, Ca₂P₂ at 2.4 Å", "on_the_relaxed_bare_face": "each element's outermost atom lies at a depth of 0.0 Å for P and 0.0 Å for Ca", "note": "The lattice lengths are the unstrained crystal's, and the bare levels the strained film's.", "hse06_gap_eV": 1.03, "r2scan_rvv10_gap_without_spin_orbit_coupling_eV": 0.59, "spin_orbit_coupling_included": false, "bare_ionisation_energy_eV": 3.18, "bare_electron_affinity_eV": 2.16}, "fit": "2 cells of CaP(10-10) on 3 of LaNbO₄(010), with [0001] along [101], in 86.3 Å² and 240 atoms; the film is strained by +4.1% and −4.7% in the plane and +0.4% along its normal", "values": {"valence_offset_eV": 4.13, "conduction_offset_eV": -0.11, "work_of_separation_J_per_m2": 1.08, "shortest_distance_across_A": 2.22, "interface_dipole_eV": -0.57, "alignment": "between types I and II, as the two conduction edges are nearly level"}, "standard_errors": {}, "definitions": {"valence_offset_eV": "The film's valence edge less the substrate's.", "conduction_offset_eV": "The film's conduction edge less the substrate's.", "work_of_separation_J_per_m2": "The energy to part the interface into two relaxed slabs, with the film still strained.", "shortest_distance_across_A": "The shortest distance between an atom of the substrate and one of the film.", "interface_dipole_eV": "How far joining raises the film's levels against the substrate's, from where a common vacuum level puts them."}, "search": ["the learned potential PET-MAD, with D3's dispersion, relaxed 32 placings, and has a work of separation of 1.12 J/m² for this one", "LaNbO₄ ends, before relaxing and in one cell of its face, in O₂, La at 0.9 Å, Nb at 1.2 Å, O₂ at 2.0 Å", "CaP ends, before relaxing and in one cell of its face, in CaP₂, Ca at 0.3 Å, Ca₂P₂ at 2.4 Å"], "other_endings": [], "bonding": "shortest distance across 2.22 Å (Ca–O, the film's atom first); contacts within 1.17 times their covalent radii and 0.7 Å of both atoms' shortest: Ca–O 5.8 per nm² at 2.22–2.40 Å, P–La 4.6 per nm² at 2.98–3.27 Å", "structure": {"cell_A": [[0.408, 5.542, 0.0], [-15.578, 0.0, 0.0], [0.0, 0.0, 61.44]], "symbols": "O O La Nb O O O O Nb La O O O O La Nb O O O O Nb La O O O O La Nb O O O O Nb La O O O O La Nb O O O O Nb La O O O O La Nb O O O O Nb La O O O O La Nb O O O O Nb La O O O O La Nb O O O O Nb La O O O O La Nb O O O O Nb La O O O O La Nb O O O O Nb La O O O O La Nb O O O O Nb La O O O O La Nb O O O O Nb La O O O O La Nb O O O O Nb La O O Ca P P Ca Ca Ca P P Ca P P Ca Ca P P Ca Ca Ca P P Ca P P Ca Ca P P Ca Ca Ca P P Ca P P Ca Ca P P Ca Ca Ca P P Ca P P Ca Ca P P Ca Ca Ca P P Ca P P Ca Ca P P Ca Ca Ca P P Ca P P Ca Ca P P Ca Ca Ca P P Ca P P Ca Ca P P Ca Ca Ca P P Ca P P Ca", "substrate_atoms": 144, "positions_from_the_learned_potential_A": [[-5.12, 4.47, 6.67], [-7.45, 1.09, 6.67], [-8.89, 2.78, 7.55], [-6.49, 0.01, 7.78], [-7.32, 4.28, 8.57], [-5.24, 1.27, 8.57], [-7.92, 1.34, 9.38], [-9.84, 4.21, 9.38], [-9.09, 0.0, 10.14], [-6.29, 2.77, 10.47], [-10.27, 0.82, 11.31], [-7.5, 4.72, 11.31], [-7.71, 1.94, 12.35], [-10.06, 3.6, 12.35], [-6.49, 0.0, 13.22], [-8.88, 2.77, 13.52], [-10.02, 1.46, 14.33], [-7.75, 4.08, 14.33], [-5.15, 4.08, 15.08], [-7.42, 1.46, 15.08], [-6.29, 2.77, 15.89], [-8.68, 5.54, 16.19], [-7.46, 3.6, 17.06], [-5.11, 1.94, 17.06], [-4.91, 4.71, 18.08], [-7.67, 0.83, 18.08], [-8.88, 2.77, 18.95], [-6.49, 0.0, 19.25], [-7.22, 4.23, 20.07], [-5.36, 1.31, 20.07], [-7.95, 1.31, 20.81], [-9.81, 4.23, 20.81], [-8.68, 5.54, 21.63], [-6.29, 2.77, 21.93], [-10.26, 0.83, 22.79], [-7.5, 4.71, 22.79], [-7.68, 1.96, 24.01], [-10.02, 3.56, 23.94], [-6.46, 0.01, 24.79], [-8.87, 2.77, 25.17], [-10.17, 1.47, 25.9], [-7.71, 4.12, 25.97], [-4.99, 4.01, 26.71], [-7.67, 1.61, 26.76], [-6.33, 2.84, 27.44], [-9.41, 0.01, 27.83], [-7.05, 4.02, 28.68], [-5.48, 1.64, 28.58], [0.07, 4.47, 6.67], [-2.26, 1.09, 6.67], [-3.69, 2.78, 7.55], [-1.3, 0.01, 7.78], [-2.13, 4.28, 8.57], [-0.05, 1.27, 8.57], [-2.73, 1.34, 9.38], [-4.65, 4.21, 9.38], [-3.89, 0.0, 10.14], [-1.09, 2.77, 10.47], [-5.08, 0.82, 11.31], [-2.31, 4.72, 11.31], [-2.51, 1.94, 12.35], [-4.87, 3.6, 12.35], [-1.3, 0.0, 13.22], [-3.69, 2.77, 13.52], [-4.82, 1.46, 14.33], [-2.56, 4.08, 14.33], [0.04, 4.08, 15.08], [-2.23, 1.46, 15.08], [-1.09, 2.77, 15.89], [-3.49, 5.54, 16.19], [-2.27, 3.6, 17.06], [0.08, 1.94, 17.06], [0.29, 4.71, 18.08], [-2.48, 0.83, 18.08], [-3.69, 2.77, 18.95], [-1.3, 0.0, 19.25], [-2.02, 4.23, 20.07], [-0.16, 1.31, 20.07], [-2.76, 1.31, 20.81], [-4.62, 4.23, 20.81], [-3.49, 5.54, 21.63], [-1.09, 2.77, 21.93], [-5.07, 0.83, 22.79], [-2.31, 4.71, 22.79], [-2.5, 2.01, 24.06], [-4.84, 3.61, 24.01], [-0.93, 5.5, 24.59], [-3.69, 2.82, 25.23], [-4.85, 1.44, 25.93], [-2.44, 4.19, 25.97], [-15.21, 4.03, 26.12], [-2.36, 1.79, 26.97], [-0.8, 2.87, 27.28], [-3.67, 0.01, 27.88], [-0.79, 4.49, 28.27], [-15.37, 1.86, 28.44], [-10.31, 4.47, 6.67], [-12.64, 1.09, 6.67], [-14.08, 2.78, 7.55], [-11.69, 0.01, 7.78], [-12.52, 4.28, 8.57], [-10.44, 1.27, 8.57], [-13.11, 1.34, 9.38], [-15.03, 4.21, 9.38], [-14.28, 0.0, 10.14], [-11.48, 2.77, 10.47], [-15.46, 0.82, 11.31], [-12.69, 4.72, 11.31], [-12.9, 1.94, 12.35], [-15.25, 3.6, 12.35], [-11.68, 0.0, 13.22], [-14.08, 2.77, 13.52], [-15.21, 1.46, 14.33], [-12.94, 4.08, 14.33], [-10.34, 4.08, 15.08], [-12.61, 1.46, 15.08], [-11.48, 2.77, 15.89], [-13.87, 5.54, 16.19], [-12.66, 3.6, 17.06], [-10.3, 1.94, 17.06], [-10.1, 4.71, 18.08], [-12.86, 0.83, 18.08], [-14.08, 2.77, 18.95], [-11.68, 0.0, 19.25], [-12.41, 4.23, 20.07], [-10.55, 1.31, 20.07], [-13.15, 1.31, 20.81], [-15.01, 4.23, 20.81], [-13.87, 5.54, 21.63], [-11.48, 2.77, 21.93], [-15.46, 0.83, 22.79], [-12.69, 4.71, 22.79], [-12.93, 1.91, 23.63], [-15.23, 3.61, 23.61], [-11.65, 0.01, 24.58], [-14.11, 2.74, 24.81], [0.11, 1.57, 25.72], [-12.75, 3.94, 25.63], [-10.29, 3.98, 26.68], [-12.94, 1.46, 26.16], [-11.73, 2.74, 27.11], [-13.93, 5.53, 27.37], [-12.82, 3.62, 28.35], [-11.47, 1.3, 28.26], [-0.91, 2.12, 54.77], [-14.18, 3.7, 54.74], [-14.47, 0.36, 54.65], [-3.82, 4.81, 54.54], [-0.0, 4.83, 52.51], [-5.41, 2.05, 52.58], [-2.51, 3.18, 52.63], [-2.73, 0.94, 52.69], [-3.63, 4.84, 50.51], [-6.35, 3.7, 50.37], [-6.63, 0.44, 50.37], [-1.24, 2.06, 50.23], [-5.13, 2.06, 48.29], [-2.46, 3.7, 48.16], [-2.74, 0.44, 48.15], [0.27, 4.84, 48.02], [-3.87, 4.81, 45.95], [-1.46, 2.06, 45.95], [-14.21, 3.18, 45.95], [-14.37, 0.94, 45.95], [0.27, 4.85, 43.88], [-2.46, 3.7, 43.74], [-2.74, 0.44, 43.74], [-5.13, 2.06, 43.61], [-1.24, 2.06, 41.67], [-14.14, 3.7, 41.53], [-14.42, 0.44, 41.53], [-3.62, 4.84, 41.39], [0.03, 4.81, 39.32], [-5.36, 2.06, 39.32], [-2.53, 3.18, 39.32], [-2.69, 0.94, 39.32], [-3.62, 4.85, 37.25], [-6.35, 3.7, 37.11], [-6.63, 0.44, 37.12], [-1.24, 2.06, 36.98], [-5.06, 2.04, 35.15], [-2.38, 3.68, 34.95], [-2.66, 0.43, 34.96], [0.34, 4.84, 34.67], [-3.93, 4.81, 32.92], [-1.49, 2.05, 32.65], [-6.42, 3.16, 32.94], [-6.6, 0.93, 32.87], [-0.14, 4.65, 30.47], [-2.88, 3.78, 30.52], [-2.91, 0.43, 30.75], [-5.07, 2.09, 30.71], [-8.7, 2.12, 54.77], [-6.39, 3.7, 54.74], [-6.68, 0.36, 54.65], [-11.61, 4.81, 54.54], [-7.79, 4.83, 52.51], [-13.19, 2.05, 52.58], [-10.3, 3.18, 52.63], [-10.52, 0.94, 52.69], [-11.42, 4.84, 50.51], [-14.14, 3.7, 50.37], [-14.42, 0.44, 50.37], [-9.02, 2.06, 50.23], [-12.92, 2.06, 48.29], [-10.24, 3.7, 48.16], [-10.53, 0.44, 48.15], [-7.52, 4.84, 48.02], [-11.65, 4.81, 45.95], [-9.25, 2.06, 45.95], [-6.42, 3.18, 45.95], [-6.58, 0.94, 45.95], [-7.51, 4.85, 43.88], [-10.24, 3.7, 43.74], [-10.53, 0.44, 43.74], [-12.92, 2.06, 43.61], [-9.02, 2.06, 41.67], [-6.35, 3.7, 41.53], [-6.63, 0.44, 41.53], [-11.41, 4.84, 41.39], [-7.76, 4.81, 39.32], [-13.15, 2.06, 39.32], [-10.32, 3.18, 39.32], [-10.48, 0.94, 39.32], [-11.41, 4.85, 37.25], [-14.14, 3.7, 37.11], [-14.42, 0.44, 37.12], [-9.02, 2.06, 36.98], [-12.98, 2.06, 34.94], [-10.31, 3.72, 34.92], [-10.58, 0.47, 34.93], [-7.6, 4.85, 34.85], [-11.63, 4.84, 32.64], [-9.21, 2.11, 32.78], [-14.19, 3.16, 32.47], [-14.39, 0.9, 32.44], [-7.35, 4.72, 30.85], [-10.01, 3.75, 30.44], [-10.17, 0.39, 30.8], [-12.42, 2.18, 30.22]], "relaxed_positions_A": [[-5.12, 4.47, 6.67], [-7.45, 1.09, 6.67], [-8.89, 2.78, 7.55], [-6.49, 0.01, 7.78], [-7.32, 4.28, 8.57], [-5.24, 1.27, 8.57], [-7.92, 1.34, 9.38], [-9.84, 4.21, 9.38], [-9.09, 0.0, 10.14], [-6.29, 2.77, 10.47], [-10.27, 0.82, 11.31], [-7.5, 4.72, 11.31], [-7.71, 1.94, 12.35], [-10.06, 3.6, 12.35], [-6.49, 0.0, 13.22], [-8.88, 2.77, 13.52], [-10.02, 1.46, 14.33], [-7.75, 4.08, 14.33], [-5.15, 4.08, 15.08], [-7.42, 1.46, 15.08], [-6.29, 2.77, 15.89], [-8.68, 5.54, 16.19], [-7.46, 3.6, 17.06], [-5.11, 1.94, 17.06], [-4.91, 4.71, 18.08], [-7.67, 0.83, 18.08], [-8.88, 2.77, 18.95], [-6.49, 0.0, 19.25], [-7.22, 4.23, 20.07], [-5.36, 1.31, 20.07], [-7.95, 1.31, 20.81], [-9.81, 4.23, 20.81], [-8.68, 5.54, 21.63], [-6.29, 2.77, 21.93], [-10.26, 0.83, 22.79], [-7.5, 4.71, 22.79], [-7.7, 1.95, 23.98], [-10.01, 3.56, 23.91], [-6.48, 0.01, 24.82], [-8.87, 2.78, 25.16], [-10.18, 1.5, 25.9], [-7.71, 4.11, 25.95], [-4.98, 3.99, 26.69], [-7.67, 1.6, 26.73], [-6.33, 2.82, 27.44], [-9.46, -0.0, 27.87], [-7.04, 3.98, 28.69], [-5.5, 1.6, 28.56], [0.07, 4.47, 6.67], [-2.26, 1.09, 6.67], [-3.69, 2.78, 7.55], [-1.3, 0.01, 7.78], [-2.13, 4.28, 8.57], [-0.05, 1.27, 8.57], [-2.73, 1.34, 9.38], [-4.65, 4.21, 9.38], [-3.89, 0.0, 10.14], [-1.09, 2.77, 10.47], [-5.08, 0.82, 11.31], [-2.31, 4.72, 11.31], [-2.51, 1.94, 12.35], [-4.87, 3.6, 12.35], [-1.3, 0.0, 13.22], [-3.69, 2.77, 13.52], [-4.82, 1.46, 14.33], [-2.56, 4.08, 14.33], [0.04, 4.08, 15.08], [-2.23, 1.46, 15.08], [-1.09, 2.77, 15.89], [-3.49, 5.54, 16.19], [-2.27, 3.6, 17.06], [0.08, 1.94, 17.06], [0.29, 4.71, 18.08], [-2.48, 0.83, 18.08], [-3.69, 2.77, 18.95], [-1.3, 0.0, 19.25], [-2.02, 4.23, 20.07], [-0.16, 1.31, 20.07], [-2.76, 1.31, 20.81], [-4.62, 4.23, 20.81], [-3.49, 5.54, 21.63], [-1.09, 2.77, 21.93], [-5.07, 0.83, 22.79], [-2.31, 4.71, 22.79], [-2.51, 2.01, 24.01], [-4.85, 3.61, 23.98], [-0.95, 5.52, 24.62], [-3.69, 2.81, 25.21], [-4.84, 1.43, 25.9], [-2.43, 4.16, 25.96], [-15.19, 4.04, 26.13], [-2.34, 1.74, 26.88], [-0.81, 2.89, 27.25], [-3.66, 0.01, 27.87], [-0.76, 4.52, 28.25], [-15.39, 1.9, 28.43], [-10.31, 4.47, 6.67], [-12.64, 1.09, 6.67], [-14.08, 2.78, 7.55], [-11.69, 0.01, 7.78], [-12.52, 4.28, 8.57], [-10.44, 1.27, 8.57], [-13.11, 1.34, 9.38], [-15.03, 4.21, 9.38], [-14.28, 0.0, 10.14], [-11.48, 2.77, 10.47], [-15.46, 0.82, 11.31], [-12.69, 4.72, 11.31], [-12.9, 1.94, 12.35], [-15.25, 3.6, 12.35], [-11.68, 0.0, 13.22], [-14.08, 2.77, 13.52], [-15.21, 1.46, 14.33], [-12.94, 4.08, 14.33], [-10.34, 4.08, 15.08], [-12.61, 1.46, 15.08], [-11.48, 2.77, 15.89], [-13.87, 5.54, 16.19], [-12.66, 3.6, 17.06], [-10.3, 1.94, 17.06], [-10.1, 4.71, 18.08], [-12.86, 0.83, 18.08], [-14.08, 2.77, 18.95], [-11.68, 0.0, 19.25], [-12.41, 4.23, 20.07], [-10.55, 1.31, 20.07], [-13.15, 1.31, 20.81], [-15.01, 4.23, 20.81], [-13.87, 5.54, 21.63], [-11.48, 2.77, 21.93], [-15.46, 0.83, 22.79], [-12.69, 4.71, 22.79], [-12.94, 1.9, 23.62], [-15.23, 3.63, 23.61], [-11.65, 0.01, 24.61], [-14.11, 2.75, 24.81], [0.12, 1.59, 25.7], [-12.76, 3.94, 25.62], [-10.31, 4.0, 26.63], [-12.97, 1.47, 26.16], [-11.74, 2.74, 27.1], [-13.92, 5.55, 27.42], [-12.81, 3.64, 28.34], [-11.54, 1.27, 28.24], [-0.89, 2.1, 54.77], [-14.16, 3.68, 54.74], [-14.45, 0.34, 54.65], [-3.8, 4.78, 54.54], [0.02, 4.8, 52.51], [-5.39, 2.03, 52.58], [-2.5, 3.16, 52.63], [-2.71, 0.92, 52.69], [-3.61, 4.81, 50.51], [-6.33, 3.67, 50.37], [-6.62, 0.41, 50.37], [-1.22, 2.03, 50.23], [-5.11, 2.03, 48.29], [-2.44, 3.67, 48.16], [-2.72, 0.41, 48.15], [0.29, 4.82, 48.02], [-3.85, 4.79, 45.95], [-1.45, 2.03, 45.95], [-14.2, 3.15, 45.95], [-14.35, 0.91, 45.95], [0.29, 4.82, 43.88], [-2.44, 3.67, 43.74], [-2.72, 0.41, 43.74], [-5.11, 2.03, 43.61], [-1.22, 2.03, 41.67], [-14.12, 3.67, 41.53], [-14.4, 0.41, 41.53], [-3.6, 4.82, 41.39], [0.05, 4.79, 39.32], [-5.34, 2.03, 39.32], [-2.51, 3.15, 39.32], [-2.67, 0.91, 39.32], [-3.6, 4.82, 37.25], [-6.33, 3.67, 37.11], [-6.62, 0.41, 37.12], [-1.22, 2.03, 36.98], [-5.05, 2.02, 35.14], [-2.36, 3.66, 34.93], [-2.66, 0.4, 34.95], [0.35, 4.8, 34.67], [-3.91, 4.78, 32.89], [-1.48, 2.01, 32.64], [-6.4, 3.13, 32.93], [-6.57, 0.91, 32.85], [-0.13, 4.59, 30.45], [-2.86, 3.74, 30.48], [-2.89, 0.4, 30.73], [-5.07, 2.07, 30.68], [-8.68, 2.1, 54.77], [-6.38, 3.68, 54.74], [-6.66, 0.34, 54.65], [-11.59, 4.78, 54.54], [-7.77, 4.8, 52.51], [-13.18, 2.03, 52.58], [-10.28, 3.16, 52.63], [-10.5, 0.92, 52.69], [-11.4, 4.81, 50.51], [-14.12, 3.67, 50.37], [-14.4, 0.41, 50.37], [-9.01, 2.03, 50.23], [-12.9, 2.03, 48.29], [-10.23, 3.67, 48.16], [-10.51, 0.41, 48.15], [-7.5, 4.82, 48.02], [-11.64, 4.79, 45.95], [-9.23, 2.03, 45.95], [-6.41, 3.15, 45.95], [-6.56, 0.91, 45.95], [-7.5, 4.82, 43.88], [-10.23, 3.67, 43.74], [-10.51, 0.41, 43.74], [-12.9, 2.03, 43.61], [-9.01, 2.03, 41.67], [-6.33, 3.67, 41.53], [-6.62, 0.41, 41.53], [-11.39, 4.82, 41.39], [-7.74, 4.79, 39.32], [-13.13, 2.03, 39.32], [-10.3, 3.15, 39.32], [-10.46, 0.91, 39.32], [-11.39, 4.82, 37.25], [-14.12, 3.67, 37.11], [-14.4, 0.41, 37.12], [-9.01, 2.03, 36.98], [-12.95, 2.04, 34.96], [-10.29, 3.7, 34.91], [-10.57, 0.45, 34.93], [-7.57, 4.83, 34.84], [-11.6, 4.82, 32.63], [-9.19, 2.08, 32.77], [-14.19, 3.11, 32.48], [-14.37, 0.86, 32.36], [-7.36, 4.71, 30.86], [-9.99, 3.74, 30.43], [-10.17, 0.4, 30.78], [-12.4, 2.18, 30.21]], "largest_force_eV_per_A": 0.059}, "notes_on_the_results": {"warnings": ["Alone, the slab of CaP has states deep in its gap, as a face that isn't fully reconstructed does. Its bare levels, the dipole and the work may therefore be far from a real surface's, and so may the line-up where the crystals hardly bond.", "The joined cell has rearranged, moving an atom of O in LaNbO₄ by 1.8 Å, and another search could end elsewhere."]}, "run_times": ["structure search with the learned potential PET-MAD and D3 (240 atoms): 455 s on 16 vCPUs (AMD EPYC).", "r²SCAN+rVV10 potentials and edges of a bulk crystal in our DFT code, 2 runs (12 atoms): 6 to 7 s each on 16 vCPUs (AMD EPYC).", "HSE06 band edges of a bulk crystal in our DFT code, 2 runs (12 atoms): 13 to 18 s each on 16 vCPUs (AMD EPYC, Intel Xeon).", "r²SCAN+rVV10 relaxation of a slab in our DFT code, 3 runs (96 to 240 atoms): 193 to 2,111 s each on 16 vCPUs (Intel Xeon).", "r²SCAN+rVV10 single point of a slab in our DFT code, 3 runs (96 to 240 atoms): 75 to 437 s each on 16 vCPUs (Intel Xeon)."]}